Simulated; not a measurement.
{"title": "Electromigration barriers: the Co antisite with a vacancy in CoSi", "crystal": {"formula": "CoSi", "structure": "B20", "space group": "P2_13 (198)", "r²SCAN conventional cell's edges in Å, and its angles": [4.382, 4.382, 4.382, 90.0, 90.0, 90.0]}, "method": "Plane-wave PAW DFT in our DFT code, in a periodic cell of 128 sites, at the perfect crystal's lattice at 0 K, with no spin–orbit coupling or zero-point energy. The learned potential PET-MAD proposed the starting structures, and gives none of the values. Structures and vibrations are r²SCAN's, with collinear spin in a defect's cell, started on its Co, with 0.25 eV of Gaussian smearing and k-points about 0.25 Å⁻¹ apart. Energies are single points on an interpolated mesh that is three times as fine, extrapolated from 0.15 eV of smearing to none, each with a search for lower electronic and magnetic states at 0.36 Å⁻¹. PBEsol and RPBE take those structures, scaled to their own volumes of the crystal. The smooth cutoff's middle is 510 eV in r²SCAN and 390 eV in the others. Each energy is corrected to zero pressure, by r²SCAN's stress and bulk modulus. The vibrations of form 3, form 4, form 2, form 5, form 7, form 6, the saddle of hop 4, the saddle of hop 5, the saddle of hop 6, the saddle of hop 8 and the saddle of hop 9 were run separately, in 1282 minutes on an H100, and aren't among its listed runs.", "lab_check": "This method missed its lab check. The main method differed from the measured values of 12 energies of vacancies' formation and migration by 12% on average; 5 elements' activation energies of self-diffusion by 3% on average; 5 elements' diffusion coefficients at high temperatures by a factor of 6.9 on average (all too low); 7 tracers' activation energies in compounds by 27% on average (5 too high); and 4 tracers' diffusion coefficients in compounds by a factor of 110 on average (all too low). Those are in Al, Co, Cu, Mo, MoSi2, Ni2Si, Ni3Al, NiAl, TiAl and W, and we found no firm value for Ru, Rh or Ir. Only the compounds' tracers were outside our limits. Compounds were taken as exactly stoichiometric, though a slight excess of one element can move their energies by more than these misses.", "our_tests": "In r²SCAN, in five or six crystals of high symmetry, cells of over twice the size moved 24 single defects' formation energies by 2% on average (0.13 eV at most), and 10 vacancies' barriers by 2% (0.08 eV). One of those cells' 9 searches for an interstitial missed its lowest form, by 0.2 eV. Denser k-points moved such energies by under 1% on average, and prefactors by up to threefold. A second search, on another potential, repeated 20 of 20 defects' barriers, and VASP's single points differed on 13 by under 1% on average (0.04 eV at most). A search can still miss a lower form or route. ", "about": "As this defect travels it carries 1 Co atom with it and 2 Si atoms the other way. A migration barrier is the highest saddle of the lowest route found on which the defect advances without end, over the lowest form that has the same atoms, which needn't lie on that route. How much it carries depends on its number too, so the activation energy adds its formation energy, with atoms taken from or given to the bulk. That is an effective energy at 300 °C, with the chemical potentials that the bulk's single defects set at the exact composition. Rates are from classical harmonic transition-state theory, with the forms in equilibrium with each other, and are poor for barriers under about 0.15 eV. All methods use r²SCAN's vibrations of all the free atoms, in which any mode under 1.0 THz counts as that, but for a saddle's unstable one. Diffusion is that of a walk on the listed hops. A hop with no prefactor of its own takes that of r²SCAN's limiting one, and a form with no vibrations of its own takes the entropy of r²SCAN's lowest. The walk's count of parallel paths can be threefold off. The temperatures stand for a working chip, an accelerated test and the hottest step in making its wiring, at zero pressure. The current's force isn't calculated here. Lengths are in Å, volumes in Å³, charges in e and moments in μB. Bader charges are rough, and are left out where the program found their basins unstable.", "search": {"about": "The potential tried hops of near atoms of either element into an empty site, and of two in a chain where one alone fell back. The defect had to stay within about 5 Å across, with at most three further misplaced atoms or empty sites. It sought no saddle over 7 eV. r²SCAN screened the likely hops by single points, and refined the lowest routes by climbing-image elastic bands.", "on the potential": {"forms": 268, "elastic bands": 449}, "in r²SCAN": {"single points": 40, "relaxations": 9, "elastic bands": 9}}, "effective formation energy of its lowest form, eV": {"r²SCAN": 2.27, "PBEsol": 3.16, "RPBE": 2.56, "spread": "0.89 eV, or 33% of their mean size"}, "binding energy of form 1 against its parts far apart (Si vacancy and Co on Si's site), in eV, positive if bound": {"r²SCAN": 0.2, "PBEsol": 0.07, "RPBE": 0.1}, "supercell": [[8.7646, 8.7646, 0.0], [8.7646, 0.0, 8.7646], [8.7646, -8.7646, 0.0]], "perfect crystal, in r²SCAN": {"Si": {"mean Bader charge": 0.53, "mean Bader volume": 10.1}, "Co": {"mean Bader charge": -0.53, "mean Bader volume": 11.0}}, "forms, with energies over each method's lowest": [{"form": 1, "energy, eV": {"r²SCAN": 0.0, "PBEsol": 0.04, "RPBE": 0.02}, "in r²SCAN": {"parts": [{"part": "Si vacancy", "neighbours": {"Co": "1 at 2.28, 1 at 2.30, 1 at 2.33, 1 at 2.34, 1 at 2.44, 2 at 2.47", "Si": "4 at 2.63, 2 at 2.65"}, "neighbours in the perfect cell": {"Co": "1 at 2.29, 3 at 2.31, 3 at 2.40", "Si": "6 at 2.71"}, "neighbours' mean Bader charges": {"Co": -0.4, "Si": 0.47}}, {"part": "Co on Si's site", "neighbours": {"Co": "2 at 2.37, 2 at 2.40, 1 at 2.43, 1 at 2.45, 1 at 2.48", "Si": "1 at 2.60, 1 at 2.62, 3 at 2.66, 1 at 2.70"}, "Bader charge": 0.21, "Bader volume": 10.0, "moment": 1.91}], "the parts' distances from each other, from an antisite's lattice site": [3.81], "structure": {"elements, in order": "Si62Co65", "positions": [[18.2631, 1.4626, 2.8214], [10.2761, -5.9593, 0.6857], [8.0674, -0.6788, 3.6949], [7.2625, -3.698, 1.5087], [13.8409, 5.8796, 2.8842], [5.8903, -1.5003, 0.6841], [8.0825, 3.6965, 3.6963], [7.264, 0.6932, 1.5026], [4.9855, 1.5225, 2.8669], [5.8901, 2.8702, 0.6667], [16.8507, -5.0702, 8.0688], [7.2414, 0.6934, 5.8787], [22.602, 1.4943, 7.2733], [14.5947, -5.8566, 5.0245], [16.84, -0.6845, 3.699], [7.2746, 5.0798, 1.4947], [13.8006, -2.9187, 2.9118], [14.6485, -1.5148, 0.6952], [12.4646, -0.6739, 3.7053], [11.665, -3.72, 1.5648], [9.4444, -2.8771, 2.8724], [10.2719, -1.5198, 0.6962], [12.4344, -0.6521, 8.148], [11.6711, -3.7118, 5.8418], [18.225, 5.8981, 7.2581], [10.2626, -1.4909, 5.0824], [12.4598, 3.6959, 3.6934], [11.6418, 0.6824, 1.511], [9.4442, 1.5091, 2.8778], [10.2729, 2.8816, 0.6829], [12.459, 3.6966, 8.0663], [11.6421, 0.6901, 5.8775], [9.4376, 1.5115, 7.2503], [10.2614, 2.8722, 5.0621], [12.435, 8.1221, 3.6324], [11.6337, 5.0544, 1.501], [9.4509, 5.8845, 2.8712], [10.3224, 7.319, 0.7107], [21.2263, -0.6995, 8.0871], [11.6407, 5.0744, 5.8886], [18.2208, -2.8853, 7.2708], [19.0414, -1.5088, 5.071], [16.8519, -0.6872, 8.088], [16.0295, -3.6869, 5.8979], [13.8447, -2.8506, 7.2726], [14.6617, -1.4949, 5.087], [16.844, 3.6843, 3.6962], [16.0032, 0.679, 1.5152], [13.8339, 1.5027, 2.8799], [14.643, 2.8749, 0.6882], [16.8539, 3.7018, 8.0709], [16.0343, 0.6895, 5.8818], [13.8334, 1.5108, 7.263], [14.6612, 2.8751, 5.0669], [16.8303, 8.07, 8.0687], [16.028, 5.0697, 5.8843], [13.8305, 5.8847, 7.2593], [14.6393, 7.2611, 5.0609], [21.2255, 3.6959, 8.0908], [20.3997, 0.6599, 5.9083], [18.2277, 1.5037, 7.2516], [19.0661, 2.9082, 5.046], [9.3405, -8.1515, 0.6121], [10.2863, -5.0596, 2.7909], [12.4843, -5.9625, 1.4915], [11.5628, -7.23, 3.7924], [5.0166, -3.7415, 0.6293], [5.9218, -0.6122, 2.8074], [8.1286, -1.5527, 1.5578], [7.2044, -2.8205, 3.7457], [5.0346, 0.6476, 0.6307], [14.7485, -5.0078, 2.7766], [8.1377, 2.8241, 1.5461], [7.1756, 1.5603, 3.7382], [13.7598, -8.1331, 5.0176], [14.6992, -5.0238, 7.2157], [16.8718, -5.9372, 5.9211], [15.9721, -7.1994, 8.1375], [13.7815, -3.7616, 0.635], [14.692, -0.6497, 2.8351], [16.908, -1.5435, 1.5593], [15.9786, -2.8237, 3.7392], [9.405, -3.7788, 0.6504], [10.3132, -0.6275, 2.8236], [12.513, -1.5618, 1.5655], [11.5601, -2.7614, 3.7589], [9.3979, -3.7411, 5.0068], [10.3226, -0.6064, 7.2203], [12.5026, -1.5308, 5.9701], [11.5928, -2.8228, 8.1357], [9.406, 0.6374, 0.6384], [10.3141, 3.7421, 2.8313], [12.5089, 2.8258, 1.5572], [11.5921, 1.5536, 3.7444], [9.3866, 0.6427, 5.0122], [19.0865, -5.0302, 7.1909], [12.5108, 2.8312, 5.9348], [11.5936, 1.5599, 8.0987], [9.4117, 5.0269, 0.6259], [19.0782, -0.6487, 2.828], [3.7664, -1.6083, 1.573], [11.5886, 5.9494, 3.7343], [18.1707, -3.743, 5.0208], [19.0816, -0.6521, 7.2261], [21.2764, -1.5585, 5.9367], [20.3615, -2.8411, 8.1483], [13.8445, -3.6714, 5.0924], [14.7199, -0.6152, 7.2269], [16.905, -1.5476, 5.9437], [15.9913, -2.8326, 8.1392], [13.7801, 0.6283, 0.644], [14.7053, 3.7419, 2.8262], [8.1242, -5.9541, 1.5466], [15.9786, 1.5525, 3.7397], [13.792, 0.6429, 5.0234], [14.7106, 3.7486, 7.2004], [16.9135, 2.8273, 5.9318], [15.9841, 1.5559, 8.1197], [13.7793, 5.0143, 5.0173], [23.4617, -0.6392, 7.208], [8.1251, -1.5509, 5.9367], [15.9731, 5.9387, 8.1273], [18.178, 0.6237, 5.0033], [19.1005, 3.759, 7.2019], [12.5177, -5.9784, 5.9832], [20.3505, 1.5489, 8.137], [12.5063, -5.0507, 3.7116]]}}}, {"form": 2, "energy, eV": {"r²SCAN": 0.02, "PBEsol": 0.09, "RPBE": 0.08}, "in r²SCAN": {"parts": ["Si vacancy", {"part": "Co on Si's site", "moment": 1.88}], "the parts' distances from each other, from an antisite's lattice site": [5.15], "its vibrations' entropy over form 1's, with thermal expansion, in k": 0.6, "its share of these defects at 300 °C": 0.25}}, {"form": 3, "energy, eV": {"r²SCAN": 0.02, "PBEsol": 0.0, "RPBE": 0.0}, "in r²SCAN": {"parts": ["Si vacancy", {"part": "Co on Si's site", "moment": 1.91}], "the parts' distances from each other, from an antisite's lattice site": [3.81], "its vibrations' entropy over form 1's, with thermal expansion, in k": 0.2, "its share of these defects at 300 °C": 0.16}}, {"form": 4, "energy, eV": {"r²SCAN": 0.04, "PBEsol": 0.11, "RPBE": 0.09}, "in r²SCAN": {"parts": ["Si vacancy", {"part": "Co on Si's site", "moment": 1.87}], "the parts' distances from each other, from an antisite's lattice site": [5.15], "its vibrations' entropy over form 1's, with thermal expansion, in k": 0.4, "its share of these defects at 300 °C": 0.14}}, {"form": 5, "energy, eV": {"r²SCAN": 0.06, "PBEsol": 0.11, "RPBE": 0.09}, "in r²SCAN": {"parts": ["Si vacancy", {"part": "Co on Si's site", "moment": 1.88}], "the parts' distances from each other, from an antisite's lattice site": [4.38], "its vibrations' entropy over form 1's, with thermal expansion, in k": 0.3, "its share of these defects at 300 °C": 0.07}}, {"form": 6, "energy, eV": {"r²SCAN": 0.07, "PBEsol": 0.12, "RPBE": 0.1}, "in r²SCAN": {"parts": ["Si vacancy", {"part": "Co on Si's site", "moment": 1.89}], "the parts' distances from each other, from an antisite's lattice site": [4.4], "its vibrations' entropy over form 1's, with thermal expansion, in k": 0.0, "its share of these defects at 300 °C": 0.06}}, {"form": 7, "energy, eV": {"r²SCAN": 0.07, "PBEsol": 0.06, "RPBE": 0.07}, "in r²SCAN": {"parts": ["Si vacancy", {"part": "Co on Si's site", "moment": 1.9}], "the parts' distances from each other, from an antisite's lattice site": [4.38], "its vibrations' entropy over form 1's, with thermal expansion, in k": 0.8, "its share of these defects at 300 °C": 0.11}}, {"form": 8, "energy, eV": {"r²SCAN": 0.43, "PBEsol": 0.45, "RPBE": 0.41}, "in r²SCAN": {"parts": ["Co vacancy", {"part": "Co on Si's site", "moment": 1.8}, {"part": "Co on Si's site", "moment": 1.84}], "the parts' distances from each other, from an antisite's lattice site": [2.31, 2.31, 3.81]}}, {"form": 9, "energy, eV": {"r²SCAN": 0.55, "PBEsol": 0.55, "RPBE": 0.52}, "in r²SCAN": {"parts": ["Co vacancy", {"part": "Co on Si's site", "moment": 1.66}, {"part": "Co on Si's site", "moment": 1.84}], "the parts' distances from each other, from an antisite's lattice site": [2.4, 2.31, 4.38]}}], "hops, with energies likewise": [{"hop": 1, "from form": 1, "to form": 8, "moves": ["Co goes 1.94 Å along about ⟨120⟩, from Co's site to Si's site"], "saddle, eV": {"r²SCAN": 0.79, "PBEsol": 0.81, "RPBE": 0.71}}, {"hop": 2, "from form": 8, "to form": 3, "moves": ["Co goes 2.1 Å along about ⟨20-1⟩, from Si's site to Co's site"], "saddle, eV": {"r²SCAN": 0.91, "PBEsol": 0.96, "RPBE": 0.84}}, {"hop": 3, "from form": 9, "to form": 7, "moves": ["Co goes 2.04 Å along about ⟨012⟩, from Si's site to Co's site"], "saddle, eV": {"r²SCAN": 0.96, "PBEsol": 1.01, "RPBE": 0.93}}, {"hop": 4, "from form": 5, "to form": 1, "moves": ["Si goes 2.55 Å, from Si's site to Si's site"], "saddle, eV": {"r²SCAN": 1.07, "PBEsol": 1.05, "RPBE": 0.92}}, {"hop": 5, "from form": 1, "to form": 1, "moves": ["Si goes 2.57 Å, from Si's site to Si's site"], "saddle, eV": {"r²SCAN": 1.09, "PBEsol": 1.1, "RPBE": 0.99}, "r²SCAN Vineyard prefactor from form 1, THz": 9.9}, {"hop": 6, "from form": 6, "to form": 3, "moves": ["Si goes 2.56 Å, from Si's site to Si's site"], "saddle, eV": {"r²SCAN": 1.11, "PBEsol": 1.11, "RPBE": 0.99}, "r²SCAN Vineyard prefactor from form 1, THz": 5.9}, {"hop": 7, "from form": 3, "to form": 5, "moves": ["Si goes 2.56 Å, from Si's site to Si's site"], "saddle, eV": {"r²SCAN": 1.11, "PBEsol": 1.11, "RPBE": 1.0}, "r²SCAN Vineyard prefactor from form 1, THz": 6.2}, {"hop": 8, "from form": 5, "to form": 9, "moves": ["Co goes 2.08 Å along about ⟨01-2⟩, from Co's site to Si's site"], "saddle, eV": {"r²SCAN": 1.15, "PBEsol": 1.09, "RPBE": 1.02}, "r²SCAN Vineyard prefactor from form 1, THz": 14.0}, {"hop": 9, "from form": 7, "to form": 6, "moves": ["Si goes 2.55 Å, from Si's site to Si's site"], "saddle, eV": {"r²SCAN": 1.2, "PBEsol": 1.16, "RPBE": 1.05}, "r²SCAN Vineyard prefactor from form 1, THz": 33.0}], "directions": {"in any direction": {"the hops in one period of r²SCAN's route, each in some orientation and sense": [7, 4, 1, 2, 7, 4, 1, 2], "limiting hop": {"r²SCAN": 7, "PBEsol": 7, "RPBE": 7}, "migration barrier, eV": {"r²SCAN": 1.11, "PBEsol": 1.11, "RPBE": 1.0, "spread": "0.12 eV, or 11% of their mean size"}, "activation energy, with its formation, eV": {"r²SCAN": 3.38, "PBEsol": 4.27, "RPBE": 3.56, "spread": "0.88 eV, or 24% of their mean size"}, "r²SCAN migration volume": 3.3, "rates": {"r²SCAN unstable mode, i THz": 3.5, "r²SCAN Vineyard prefactor from form 1, in the fixed cell, THz": 6.2, "prefactor with thermal expansion, as used, THz": 38.0, "prefactor in a method with another limiting hop or lowest form, from r²SCAN's vibrations of those, with thermal expansion, as used, THz": {"PBEsol": 30.0, "RPBE": 30.0}, "log10 of the passages over one such saddle each way, per second, over the number of defects in the lowest form": {"100 °C": {"r²SCAN": -1.4, "PBEsol": -1.5, "RPBE": 0.0, "spread": 1.5}, "300 °C": {"r²SCAN": 3.8, "PBEsol": 3.7, "RPBE": 4.7, "spread": 1.0}, "400 °C": {"r²SCAN": 5.3, "PBEsol": 5.2, "RPBE": 6.0, "spread": 0.8}}}, "log10 of the defect's own diffusion coefficient at 300 °C, in cm²/s": {"r²SCAN": -12.7, "PBEsol": -12.4, "RPBE": -11.4}, "limiting saddle, in r²SCAN": {"moving atoms": [{"element": "Si", "off the straight line": 0.29, "neighbours": {"Co": "1 at 2.10, 1 at 2.17, 1 at 2.21, 1 at 2.40, 1 at 2.44", "Si": "1 at 2.27"}, "Bader charge": 0.67, "Bader volume": 11.4}], "structure": {"elements, in order": "Si62Co65", "positions": [[2.8393, 0.6424, 1.4997], [18.1985, 1.4844, 2.8575], [10.2867, -5.8784, 0.647], [8.0625, -0.6579, 3.6851], [7.2564, -3.684, 1.5084], [13.8281, 5.8953, 2.8803], [5.887, -1.4892, 0.6944], [8.0852, 3.7111, 3.6927], [7.1853, 0.7823, 1.4858], [5.048, 1.5483, 2.9089], [16.8326, -5.0641, 8.0726], [7.2513, 0.6942, 5.8912], [22.6139, 1.4917, 7.2729], [14.5948, -5.8576, 5.0572], [16.8429, -0.6992, 3.6915], [7.2322, 5.0243, 1.4657], [13.8078, -2.9067, 2.9057], [14.6536, -1.5172, 0.6849], [12.4563, -0.6768, 3.6923], [11.663, -3.746, 1.5269], [9.4352, -2.8587, 2.8634], [10.2529, -1.4854, 0.6986], [12.4566, -0.6991, 8.0804], [11.6728, -3.7198, 5.8425], [18.2175, 5.8861, 7.248], [10.2648, -1.4867, 5.0754], [12.4645, 3.6955, 3.6948], [11.6453, 0.6944, 1.5067], [9.4553, 1.5158, 2.8862], [10.285, 2.8912, 0.6833], [13.5179, 3.011, 8.6783], [11.638, 0.6964, 5.8817], [9.4723, 1.5141, 7.26], [10.2799, 2.8816, 5.0745], [12.4596, 8.0632, 3.7055], [11.643, 5.0743, 1.5106], [9.446, 5.8777, 2.8861], [10.2608, 7.2458, 0.6805], [21.2327, -0.6832, 8.0856], [11.6759, 5.0504, 5.9706], [18.225, -2.8682, 7.2702], [19.044, -1.521, 5.0867], [16.844, -0.6743, 8.0913], [16.0353, -3.6849, 5.9114], [13.8405, -2.8632, 7.2751], [14.6739, -1.4979, 5.0687], [16.838, 3.6966, 3.6894], [16.0286, 0.6711, 1.4953], [13.8397, 1.5072, 2.8552], [14.6554, 2.8789, 0.6828], [16.8212, 3.6834, 8.1007], [16.0547, 0.6831, 5.8678], [13.8818, 1.413, 7.1029], [14.6723, 2.872, 5.0196], [16.8422, 8.0695, 8.076], [16.0596, 5.1028, 5.8629], [13.7918, 5.8161, 7.2983], [14.649, 7.2595, 5.0763], [21.2247, 3.7061, 8.0986], [20.4047, 0.6699, 5.9032], [18.2231, 1.5201, 7.253], [19.0958, 2.9117, 5.0441], [9.4006, -8.1409, 0.618], [10.2657, -5.038, 2.7986], [12.4039, -6.0109, 1.6809], [11.5362, -7.2656, 3.7456], [5.0217, -3.7351, 0.6446], [5.923, -0.6035, 2.8205], [8.112, -1.5279, 1.5577], [7.1991, -2.8092, 3.7362], [4.9738, 0.6723, 0.5882], [14.7253, -5.0175, 2.8097], [8.1853, 2.8197, 1.5694], [7.1949, 1.5979, 3.754], [13.7738, -8.1335, 5.0259], [14.7012, -5.0187, 7.2211], [16.9006, -5.9346, 5.939], [15.983, -7.211, 8.1291], [13.751, -3.6982, 0.6896], [14.7004, -0.6448, 2.8216], [16.8869, -1.5792, 1.5518], [15.9805, -2.8366, 3.7508], [9.3993, -3.7616, 0.6262], [10.3137, -0.6167, 2.8163], [12.5053, -1.5549, 1.5636], [11.5472, -2.768, 3.7465], [9.4079, -3.7377, 4.9949], [10.3272, -0.6294, 7.2106], [12.5137, -1.5461, 5.9359], [11.5911, -2.8317, 8.1232], [9.3722, 0.6643, 0.6303], [10.3276, 3.7602, 2.8343], [12.5125, 2.8354, 1.553], [11.5966, 1.5589, 3.746], [9.3933, 0.6485, 5.0153], [19.0705, -5.0187, 7.2045], [12.5245, 2.8336, 5.9471], [11.6501, 1.597, 8.1354], [9.4066, 5.0172, 0.6315], [19.0697, -0.6629, 2.8359], [3.7431, -1.5531, 1.5539], [11.5995, 5.923, 3.7765], [18.1645, -3.7537, 5.046], [19.0786, -0.6285, 7.2241], [21.2831, -1.562, 5.9559], [20.3376, -2.7819, 8.1866], [13.8577, -3.6636, 5.0854], [14.7233, -0.6384, 7.2233], [16.8998, -1.5415, 5.9458], [15.9827, -2.8195, 8.1431], [13.7906, 0.6344, 0.6419], [14.7053, 3.7496, 2.8182], [8.1393, -5.9323, 1.5369], [15.9855, 1.5402, 3.7202], [13.7955, 0.631, 4.9778], [14.7923, 3.7529, 7.0813], [16.9283, 2.8169, 5.9204], [15.949, 1.5876, 8.1139], [13.7766, 4.9987, 5.0215], [23.4658, -0.6479, 7.2108], [8.1317, -1.5361, 5.9289], [15.9767, 5.9344, 8.1157], [18.1802, 0.6211, 5.0089], [19.0939, 3.7608, 7.2055], [12.5161, -5.976, 6.0179], [20.3507, 1.5522, 8.1389], [12.4849, -5.0183, 3.7812]]}}}}, "for reference, copper's vacancy, calculated alike": {"migration barrier, eV": {"r²SCAN": 0.81, "PBEsol": 0.82, "RPBE": 0.69}, "activation energy, with its formation, eV": {"r²SCAN": 1.96, "PBEsol": 2.07, "RPBE": 1.68}}, "doubts": ["Some of these results are doubtful; see the notes after them."], "notes_on_the_results": {"doubts": ["The search found other magnetic states, lower by up to 0.04 eV in r²SCAN, 0.07 eV in PBEsol and 0.05 eV in RPBE. Their energies are used, but their structures weren't relaxed again. r²SCAN tends to overstate metals' magnetism."]}, "run_times": ["r²SCAN relaxation of the crystal, and its stresses in each functional, in our DFT code (8 atoms): 57 s on 16 vCPUs (AMD EPYC).", "r²SCAN relaxation in our DFT code, 10 runs (127 to 128 atoms): 10 to 23 s each on one H200.", "r²SCAN single point, with a search for lower electronic states, in our DFT code (128 atoms): 326 s on 16 vCPUs (AMD EPYC).", "PBEsol single point, with a search for lower electronic states, in our DFT code, 19 runs (127 to 128 atoms): 13 to 27 s each on one H200.", "RPBE single point, with a search for lower electronic states, in our DFT code, 19 runs (127 to 128 atoms): 18 to 44 s each on one H200.", "r²SCAN vibrations in our DFT code, 4 runs (127 to 128 atoms): 15 to 5,247 s each on one H200.", "search for forms and paths on a learned potential (127 atoms): 5,988 s on 16 vCPUs (AMD EPYC).", "r²SCAN single points on proposed structures in our DFT code, 7 runs (127 atoms): 579 to 1,276 s each on 16 vCPUs (AMD EPYC).", "r²SCAN climbing-image elastic band in our DFT code, 9 runs (127 atoms): 92 to 151 s each on one H200.", "r²SCAN single point, with a search for lower electronic states, in our DFT code, 18 runs (127 atoms): 47 to 96 s each on one H200."]}